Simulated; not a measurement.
{"formula": "Pt4AlSi", "space_group": "P4/mmm", "property": "electric field gradients and quadrupole couplings", "method": {"name": "r²SCAN", "program": "dft", "known_error": "In our tests on 74 crystals, 83 quadrupole couplings of various elements lay typically 10% from the measured ones, and within 25% four times in five, though small ones can be far off."}, "notes": ["Spin–orbit coupling is left out, which can move the gradients at and beside Pt. In our tests it moved some heavy elements' by next to nothing, and Bi's in Bi₂Se₃ by over half."], "caution": "Some of these results are doubtful; see the notes after them.", "structure": {"cell": {"a": 4.045, "c": 5.736}, "sites": [["Pt", "4i", 0, 0.5, 0.2553], ["Al", "1a", 0, 0, 0], ["Si", "1d", 0.5, 0.5, 0.5]], "relaxed_in": "r²SCAN", "starting_structure": "a guess, made by putting other elements into another crystal's structure, and relaxing or resizing it with learned potentials"}, "values": {"sites": null}, "ground_state": {"method": "r²SCAN", "program": "dft", "energy_above_hull_meV_per_atom": 0, "magnetic_order": "none"}, "notes_on_the_results": {"notes": ["The gradients are for atoms at rest. Vzz is the tensor's principal value of largest size, in 10²¹ V/m², and η its asymmetry. None is given as a value, since a gradient at Pt didn't settle.", "The gradient at Pt didn't settle, since its Vzz of about −0.46 changes by 0.23 on a coarser mesh of k-points.", "Vzz at other sites: Al +0.02, Si under 0.005 in size.", "At another element's site that isn't called unsure, a coarser mesh of k-points may change the gradient by up to a quarter, or by 0.04 × 10²¹ V/m² where it is small."]}, "run_times": {"this_property": ["r²SCAN single point with electric field gradients (6 atoms, 3,920 k-points, 800 eV cutoff): 18 s on 16 vCPUs (AMD EPYC).", "r²SCAN single point with electric field gradients (6 atoms, 1,936 k-points, 800 eV cutoff): 28 s on 4 vCPUs (AMD EPYC).", "Together these used 6.7 vCPU-minutes."]}}